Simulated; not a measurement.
{"series": "The slip by 1/3[2 -1 -1 0] on (0 0 0 1), in the shuffle set in 4H-SiC, by biaxial strain", "what_changes": "the biaxial strain", "about": "These values are gathered from the members' own records, and the series may have further members that aren't given here. A pair of members is compared in the methods that have both. The methods disagree on it if two put it in opposite orders, each by more than any stated margin, and it's otherwise too close to tell if one is within that margin. Signs are counted likewise. A percentage is null where the mean size is within the margin. Agreement between methods doesn't show that they're right.", "quantities": [{"quantity": "the highest energy on the straight path, in mJ/m²", "methods_and_checks": [{"for": ["−2% of biaxial strain", "+2% of biaxial strain"], "about": "r²SCAN relaxed a member in the DFT code, with plane waves and PAW, and any other functional is a single point on that structure, scaled to its own volume but for HSE06 and TASK. The strain lies in the fault's plane, and the crystal is free along the normal. The energy of slip hasn't been checked against measurements. The effect of strain or of carriers hasn't been checked against measurements."}, {"for": ["none"], "about": "r²SCAN relaxed a member in the DFT code, with plane waves and PAW, and any other functional is a single point on that structure, scaled to its own volume but for HSE06 and TASK. The energy of slip hasn't been checked against measurements."}], "members": [{"member": "−2% of biaxial strain", "r2SCAN": 4237.0, "HSE06": 4279.0, "PBEsol": 3804.0, "LDA": 3929.0}, {"member": "none", "r2SCAN": 4288.0, "HSE06": 4357.0, "PBEsol": 3876.0, "LDA": 4001.0}, {"member": "+2% of biaxial strain", "r2SCAN": 4312.0, "HSE06": 4407.0, "PBEsol": 3918.0, "LDA": 4043.0}], "agreement": {"margin": 5.0, "all methods": {"on_each_member's_sign": {"agree": 3, "disagree": 0}, "on_each_pair's_order": {"agree": 3, "disagree": 0}}, "HSE06 against r2SCAN": {"on_each_member's_sign": {"agree": 3, "disagree": 0}, "on_each_pair's_order": {"agree": 3, "disagree": 0}, "mean_difference": 68.7, "mean_absolute_difference_as_percent_of_the_mean_size": 1.6, "mean_absolute_difference_in_changes_between_members_as_percent_of_their_mean_size": 70.7}, "PBEsol against r2SCAN": {"on_each_member's_sign": {"agree": 3, "disagree": 0}, "on_each_pair's_order": {"agree": 3, "disagree": 0}, "mean_difference": -413.0, "mean_absolute_difference_as_percent_of_the_mean_size": 9.7, "mean_absolute_difference_in_changes_between_members_as_percent_of_their_mean_size": 52.0}, "LDA against r2SCAN": {"on_each_member's_sign": {"agree": 3, "disagree": 0}, "on_each_pair's_order": {"agree": 3, "disagree": 0}, "mean_difference": -288.0, "mean_absolute_difference_as_percent_of_the_mean_size": 6.7, "mean_absolute_difference_in_changes_between_members_as_percent_of_their_mean_size": 52.0}}}, {"quantity": "the highest energy on the path that relaxes sideways, in mJ/m²", "methods_and_checks": [{"for": ["−2% of biaxial strain", "+2% of biaxial strain"], "about": "r²SCAN relaxed a member in the DFT code, with plane waves and PAW, and any other functional is a single point on that structure, scaled to its own volume but for HSE06 and TASK. The strain lies in the fault's plane, and the crystal is free along the normal. The energy of slip hasn't been checked against measurements. The effect of strain or of carriers hasn't been checked against measurements."}, {"for": ["none"], "about": "r²SCAN relaxed a member in the DFT code, with plane waves and PAW, and any other functional is a single point on that structure, scaled to its own volume but for HSE06 and TASK. The energy of slip hasn't been checked against measurements."}], "members": [{"member": "−2% of biaxial strain", "r2SCAN": 3941.0, "HSE06": 3983.0, "PBEsol": 3518.0, "LDA": 3634.0}, {"member": "none", "r2SCAN": 4006.0, "HSE06": 4076.0, "PBEsol": 3605.0, "LDA": 3722.0}, {"member": "+2% of biaxial strain", "r2SCAN": 4041.0, "HSE06": 4137.0, "PBEsol": 3658.0, "LDA": 3776.0}], "agreement": {"margin": 5.0, "all methods": {"on_each_member's_sign": {"agree": 3, "disagree": 0}, "on_each_pair's_order": {"agree": 3, "disagree": 0}}, "HSE06 against r2SCAN": {"on_each_member's_sign": {"agree": 3, "disagree": 0}, "on_each_pair's_order": {"agree": 3, "disagree": 0}, "mean_difference": 69.3, "mean_absolute_difference_as_percent_of_the_mean_size": 1.7, "mean_absolute_difference_in_changes_between_members_as_percent_of_their_mean_size": 54.0}, "PBEsol against r2SCAN": {"on_each_member's_sign": {"agree": 3, "disagree": 0}, "on_each_pair's_order": {"agree": 3, "disagree": 0}, "mean_difference": -402.0, "mean_absolute_difference_as_percent_of_the_mean_size": 10.1, "mean_absolute_difference_in_changes_between_members_as_percent_of_their_mean_size": 40.0}, "LDA against r2SCAN": {"on_each_member's_sign": {"agree": 3, "disagree": 0}, "on_each_pair's_order": {"agree": 3, "disagree": 0}, "mean_difference": -285.0, "mean_absolute_difference_as_percent_of_the_mean_size": 7.1, "mean_absolute_difference_in_changes_between_members_as_percent_of_their_mean_size": 42.0}}}]}